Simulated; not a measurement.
{"property": "segregation of a dopant, solute or vacancy to a planar fault", "host": "Ge", "host_structure": "diamond-cubic", "fault": "extrinsic stacking fault on (1 1 1)", "guest": "As on a site of Ge, at a charge of +1", "series": ["Guests on sites of Ge at the extrinsic stacking fault on (1 1 1) in diamond-cubic Ge"], "definition": "A segregation energy is that of the cell with the guest at a site, less that with it at the reference, 11.1 Å from the fault's middle. A negative one means that the fault binds the guest. The cell has a uniform background of opposite charge, and no free carriers. The record is for this charge alone, which needn't be the stable one.", "method": "r²SCAN in VASP 6.6.1, with plane waves and PAW, in a fixed periodic cell of 168 sites, in which the faults lie 23 Å apart and the guest 13.9 Å from its images. The learned potential PET-MAD, which knows no charge, relaxed 24 starts, with the guest or its neighbours pushed off each site. r²SCAN relaxed every atom, from each ideal site, shaken and without symmetry. It took the PAW files Ge and As, and our own optimiser moved the atoms. Any Bader charges are critic2's, on VASP's grid, and any moments are within the PAW spheres. The plane waves had a cutoff of 350 eV, with Gaussian smearing of 0.01 eV, and energies are taken to zero width. The k-mesh was 2×2×1, shifted off Γ. Each final structure was run with and without spin, unless it had closed shells and a gap of over 0.4 eV, and the lower state kept. HSE06 and PBEsol repeated the main sites as single points on r²SCAN's structures, at 350 and 350 eV. The structures were scaled by 1.004 for PBEsol, which brings the pure host to that functional's own volume. HSE06 began from r²SCAN's spin, at the one k-point (¼, ¼, ¼) and with a coarser grid for the orbitals, and its energies add r²SCAN's change from those to its own mesh and grid. There is no spin–orbit coupling, and no vibration or temperature. Neighbours are listed out to 3.00 Å, or to 1.22 times the nearest one's distance if that is more. The clean fault's and the perfect crystal's values are from smaller cells, with their own meshes and cutoffs. VASP's warning BRMIX is harmless where it comes from starting a charged cell with neutral atoms' densities.", "known_errors": "No segregation energy has been checked against a measurement. Wider or longer cells moved ten guests' energies by 0.003 eV (3%) on average, and at most by 0.019. A search with about three times the starts, and harder shakes, changed one of 32 cases drawn at random by over 0.01 eV: an interstitial H, by 0.08. None of those guests had a lone pair. Any checks and tests that are quoted were made in another program, our DFT code, on like cells. On 33 cases in semiconductors, the two programs' segregation energies differed on average by 0.005 eV (2%) in r²SCAN and 0.004 (2%) in HSE06, and at most by 0.04 of 1.5 eV.", "segregation_energy_on_the_site_nearest_the_fault's_middle_eV": {"r2SCAN": -0.009, "HSE06": -0.01, "PBEsol": -0.01}, "agreement": "Every method is within 0.01 of zero.", "lowest_site_near_the_fault": {"height_ang": -2.05, "segregation_energy_eV": {"r2SCAN": -0.031, "HSE06": -0.029, "PBEsol": -0.033}}, "sites": [{"height_ang": -1.23, "segregation_energy_eV": {"r2SCAN": -0.009, "HSE06": -0.01, "PBEsol": -0.01}, "r2SCAN": {"without_the_guest": {"stacking": "cubic", "neighbours_ang": "4 Ge at 2.459"}, "neighbours_ang": "2 Ge at 2.502, 2 Ge at 2.505", "move_off_the_site_ang": 0.01, "bader_charge_e": -0.4, "gap_on_a_mesh_that_misses_the_band_edges_eV": 0.82}}, {"height_ang": -2.05, "segregation_energy_eV": {"r2SCAN": -0.031, "HSE06": -0.029, "PBEsol": -0.033}, "r2SCAN": {"without_the_guest": {"stacking": "hexagonal", "neighbours_ang": "3 Ge at 2.460, 1 Ge at 2.480"}, "neighbours_ang": "3 Ge at 2.507, 1 Ge at 2.530", "move_off_the_site_ang": 0.0, "bader_charge_e": -0.4, "gap_on_a_mesh_that_misses_the_band_edges_eV": 0.83}}, {"height_ang": -4.53, "segregation_energy_eV": {"r2SCAN": -0.026}, "r2SCAN": {"without_the_guest": {"stacking": "hexagonal", "neighbours_ang": "3 Ge at 2.460, 1 Ge at 2.480"}, "neighbours_ang": "3 Ge at 2.506, 1 Ge at 2.530", "move_off_the_site_ang": 0.0, "bader_charge_e": -0.4, "gap_on_a_mesh_that_misses_the_band_edges_eV": 0.8}}, {"height_ang": -5.35, "segregation_energy_eV": {"r2SCAN": -0.012}, "r2SCAN": {"without_the_guest": {"stacking": "cubic", "neighbours_ang": "4 Ge at 2.460"}, "neighbours_ang": "4 Ge at 2.505", "move_off_the_site_ang": 0.0, "bader_charge_e": -0.4, "gap_on_a_mesh_that_misses_the_band_edges_eV": 0.78}}, {"height_ang": -8.63, "segregation_energy_eV": {"r2SCAN": -0.002}, "r2SCAN": {"without_the_guest": {"stacking": "cubic", "neighbours_ang": "4 Ge at 2.460"}, "neighbours_ang": "4 Ge at 2.506", "move_off_the_site_ang": 0.0, "bader_charge_e": -0.4, "gap_on_a_mesh_that_misses_the_band_edges_eV": 0.78}}, {"height_ang": -11.09, "role": "the reference", "stands_at_eV": 0.0, "r2SCAN": {"without_the_guest": {"stacking": "cubic", "neighbours_ang": "4 Ge at 2.460"}, "neighbours_ang": "4 Ge at 2.506", "move_off_the_site_ang": 0.0, "bader_charge_e": -0.4, "gap_on_a_mesh_that_misses_the_band_edges_eV": 0.78}}], "clean_fault_r2SCAN": {"energy_mJ_per_m2": 71.8, "expansion_along_the_normal_ang": 0.043, "volume_for_each_site_ang3": 22.95}, "perfect_crystal_r2SCAN": {"space_group": "Fd-3m (227)", "unstrained_cell_to_which_the_indices_refer": {"a_ang": 5.68, "b_ang": 5.68, "c_ang": 5.68, "alpha": 90.0, "beta": 90.0, "gamma": 90.0}, "bulk_modulus_at_fixed_shape_and_sites_GPa": 73, "unstrained_gap_on_its_own_denser_mesh_eV": 0.37}, "structures_r2SCAN": {"about": "The atoms are those nearest the guest, in Å from it, with z along the fault's normal.", "cell_ang": [[12.049, -6.957, 0.0], [0.0, 13.913, 0.0], [0.0, 0.0, 22.998]], "at_a_height_of_-1.23_ang": ["As 0.000 0.000 0.000", "Ge 0.003 0.000 2.500", "Ge -2.041 -1.179 -0.844", "Ge 2.043 -1.179 -0.841", "Ge 0.002 2.359 -0.844", "Ge -2.026 1.171 3.269", "Ge 0.002 -2.343 3.270", "Ge 2.030 3.475 0.010", "Ge 2.031 1.171 3.270", "Ge -4.024 0.020 0.010", "Ge -2.028 3.475 0.010", "Ge -1.995 -3.496 0.010", "Ge 4.026 0.018 0.009", "Ge 1.997 -3.496 0.009", "Ge -2.001 -1.156 -3.329", "Ge 2.005 -1.157 -3.327", "Ge 0.002 2.312 -3.330", "Ge 0.002 -0.001 -4.149"], "at_the_reference": ["As 0.000 0.000 0.000", "Ge 0.000 -0.001 2.506", "Ge 2.045 1.180 -0.838", "Ge 0.000 -2.362 -0.838", "Ge -2.046 1.180 -0.839", "Ge 1.997 3.495 0.012", "Ge 4.025 -0.018 0.013", "Ge -2.028 -3.477 0.013", "Ge -4.025 -0.018 0.013", "Ge -1.997 3.495 0.012", "Ge 2.028 -3.477 0.013", "Ge 0.000 2.341 3.276", "Ge -2.028 -1.171 3.276", "Ge 2.028 -1.171 3.276", "Ge 1.997 1.153 -3.303", "Ge 0.000 -2.306 -3.302", "Ge -1.997 1.153 -3.303"]}, "run_times": ["r²SCAN relaxation of the perfect crystal, in VASP (2 atoms): 169 s on 16 vCPUs (AMD EPYC).", "r²SCAN relaxation of a fault, with single points of it and of the perfect crystal, in VASP (14 atoms): 325 s on 32 vCPUs (AMD EPYC).", "a search of a guest's sites and forms on the learned potential PET-MAD (168 atoms): 91 s on 16 vCPUs (AMD EPYC).", "r²SCAN runs of the wide cell without a guest, in VASP, 2 runs (168 atoms): 399 to 1,621 s each on 32 vCPUs (AMD EPYC).", "r²SCAN relaxation and single point of a guest at one site, in VASP, 6 runs (168 atoms): 760 to 1,149 s each on 32 vCPUs (AMD EPYC, Intel Xeon).", "HSE06 single points on r²SCAN's structures, in VASP, 3 runs (168 atoms): 1,758 to 1,842 s each on 32 vCPUs (AMD EPYC).", "PBEsol search for the perfect crystal's volume, in VASP (2 atoms): 15 s on 16 vCPUs (AMD EPYC).", "PBEsol single points on r²SCAN's structures, in VASP, 3 runs (168 atoms): 194 to 246 s each on 32 vCPUs (AMD EPYC)."]}